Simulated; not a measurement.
{"what": "One Ar atom of 25 eV hits α-cristobalite SiO₂(101) with 4.9 single silanols per nm², after adding 4.9 HCl per nm², along the normal, as an ion from a plasma would", "aimed_at": "point 1 of an evenly scattered sequence", "series": "Other records change one of the energy, the projectile, the angle, the aim and the surface.", "method": "Born–Oppenheimer dynamics on r²SCAN forces from plane-wave PAW DFT in VASP, at a cutoff of 400 eV, with the PAW files O_GW_new, Si_GW, H_GW, Cl_h and Ar_GW, the Γ point, Gaussian smearing of 0.08 eV and no dipole correction. Our script moved the atoms by velocity Verlet, with a varying time step. The slab was relaxed in r²SCAN, to forces of 0.04 eV/Å, and starts at rest, with no thermal or zero-point motion. The Ar arrives as a neutral atom with 25 eV far from the surface, and stands for an ion that has been neutralised on its way in. The atoms at the slab's back are on weak springs, with friction and a mass of at least 16 daltons, so that they take up the shock as a deep solid would. Atoms over 5.1 Å to the side of the first contact have a weaker friction, which takes up what would have spread sideways, unless the projectile has touched them or they're off their sites. Spin-polarised states are tried as atoms come loose. They're also tried every 70 steps while a bond is broken. From 349 fs on, up to 32 more trials come every four steps while a recoil of B, C, N, O, S, Se, Mo or W that has been torn from its bonds has no moment, or has come back with a high spin (when a lower one is tried), and up to 20 of them every ten steps while a bond is broken and there's no spin. A torn recoil counts as loose. If a trial's state is lower, and the atom or group that gains the moment is loose, that gets the difference back as motion, having been pulled back by too high a state. Otherwise the difference is lost. Whatever comes clear of the slab is taken out of the cell, and its energy is corrected for the rest of its way by calculating it and the slab apart. The run ends 60 fs after the last atom had 1 eV or was on its way out, or at a limit of time or steps. It goes on for up to 510 fs after the hardest collision while a halogen, or a projectile heavier than He, is driven in and most of the energy is potential, since it may then rebound. This one first stopped at 349 fs, and was continued in case a displaced atom had been slow only at its turning point. If a bond has changed, an atom other than H is over 2 Å from its place, or the slab has gained or lost an atom, it's then relaxed with its back held, which is a sudden quench.", "surface": "The slab was cut from the bulk crystal, with two sheets of tetrahedra. Its lowest layers are held at the bulk's places, and their cut bonds are capped with H. Its top was annealed with the learned potential PET-MAD-S 1.6, and r²SCAN+rVV10 then chose among several forms. The modified layer is the lowest of 16,813 structures that a search on learned potentials tried, of which r²SCAN+rVV10 in our DFT code relaxed and ranked the best. It needn't be the form that a plasma leaves. The cell is Si₃₂Cl₈O₆₄H₂₄, over 163 Å², and 10.4 Å thick. Here only 40 atoms count as its back, and the rest are free. Before the impact, as judged by distance, 2 of the cell's 8 Cl atoms are already bonded to the host (as 2 SiCl), and these molecules or ions lie loose on it: 4 HCl, 2 H₃O and 2 Cl.", "known_errors": "This is one trajectory, and no yield or mean. The first collision changes smoothly with the aim and the energy, but what leaves and what damage stays can change wholly with a shift of a few tenths of an Å, as a real surface's vibrations would bring. The surface is undamaged, where one under a plasma is soon disordered. The electrons stay in their ground state, so an ion's neutralisation energy and any heating of the electrons are left out. Along the part of its path that lies no more than 1 Å outside the slab, Lindhard and Scharff's formula puts the projectile's loss to them at 2.4 eV (10% of its energy), which is only a rough guide for so slow an atom, and ignores the slab's gap, which should lessen it. The usual cells' sizes and frictions were tested with the learned potential NEP89 and a ZBL repulsion, on 780 impacts of Ar at 25 to 75 eV on 13 surfaces, against cells of about 800 to 1,500 atoms, which for the amorphous ones were wider but no deeper. The projectile's fate was the same in 97%, and the energy that it kept differed by a mean 0.4% of the impact's. Where either cell lost an atom off its top, both lost as many in about 70%. The counts of broken bonds differed by 28% of their mean. This sort of impact hasn't been checked against measurements.", "doubts": ["Some of these results are doubtful; see the notes after them."], "depths": "Depths count down from the host's top, which is the highest atom of its own elements in the slab at rest, outside any loose molecule, and are negative above that. Bonds are judged by distance.", "first_atoms_near_the_line_of_flight_in_r²SCAN": [{"atom": "H", "depth_Å": -0.68, "off_the_line_by_Å": 1.69, "bonded_to": "1 O", "its_shortest_bond_Å": 0.99, "Bader_charge_e": 0.7}, {"atom": "O", "depth_Å": 0.01, "off_the_line_by_Å": 1.79, "bonded_to": "1 Si and 1 H", "its_shortest_bond_Å": 0.99, "Bader_charge_e": -1.49}, {"atom": "O", "depth_Å": 2.58, "off_the_line_by_Å": 0.89, "bonded_to": "2 Si", "its_shortest_bond_Å": 1.62, "Bader_charge_e": -1.62}, {"atom": "O", "depth_Å": 1.92, "off_the_line_by_Å": 1.94, "bonded_to": "2 Si", "its_shortest_bond_Å": 1.62, "Bader_charge_e": -1.62}], "outcome_in_r²SCAN": "The Ar is reflected, and keeps 2.81 eV (11.2% of its energy). Nothing else leaves within 549 fs. Once relaxed, the slab's remaining atoms are within 0.5 Å of their places, and no bond between them is broken or new.", "the_trajectory_in_r²SCAN": {"fs": 549, "steps": 400, "the_projectile's_greatest_depth_Å": 1.7, "its_closest_approaches_Å": {"Cl": 2.33, "H": 1.7, "O": 1.96, "Si": 1.64}, "what_came_clear": [{"what": "Ar", "through": "the top", "clear_after_fs": 290, "kinetic_energy_far_away_eV": 2.81, "degrees_from_the_normal": 14, "turned_by_degrees": 166, "cost_of_the_rest_of_its_way_when_taken_out_eV": 0.01}], "greatest_kinetic_energy_of_one_of_the_slab's_atoms_eV": {"Si": {"in_the_trajectory": 2.1, "from_a_head-on_collision_of_two_free_atoms": 24.24}, "O": {"in_the_trajectory": 2.59, "from_a_head-on_collision_of_two_free_atoms": 20.42}, "H": {"in_the_trajectory": 0.38, "from_a_head-on_collision_of_two_free_atoms": 2.4}, "Cl": {"in_the_trajectory": 1.11, "from_a_head-on_collision_of_two_free_atoms": 24.91}}, "where_the_energy_is_at_the_end_eV": {"the_motion_of_all_that_left": 2.81, "the_motion_of_all_that_stayed": 2.62, "potential_energy": 2.98, "taken_up_by_friction": 16.86, "lost_by_the_total's_error": -0.27}, "some_steps": {"columns": ["fs", "the projectile's depth, Å", "its kinetic energy, eV", "its nearest atom, Å", "the slab's kinetic energy, eV", "the potential energy, eV"], "rows": [[1.2, -4.83, 25.01, "Cl 3.70", 0.0, -0.01], [7.1, -4.18, 24.95, "Cl 3.28", 0.0, 0.03], [13.0, -3.53, 24.81, "Cl 2.96", 0.0, 0.15], [18.9, -2.88, 24.58, "Cl 2.75", 0.01, 0.35], [24.9, -2.24, 24.36, "H 2.32", 0.05, 0.52], [30.9, -1.59, 23.83, "H 2.04", 0.11, 0.97], [36.9, -0.95, 22.35, "H 2.07", 0.33, 2.21], [43.1, -0.33, 20.59, "O 2.15", 0.98, 3.32], [66.5, 1.59, 3.44, "Si 1.64", 7.39, 14.02], [147.5, 0.07, 2.92, "H 1.85", 8.71, 9.73], [210.5, -2.0, 3.09, "H 2.58", 6.46, 8.5], [277.7, -4.32, 2.83, "H 3.31", 6.3, 6.15], [317.8, null, null, null, 4.92, 6.22], [522.2, null, null, null, 2.61, 3.43]]}}, "the_hardest_collision": {"about": "The step with the greatest force on the projectile, before anything had left. Its potential energy counts from the slab at rest and the projectile far away, and is a single point in each method on r²SCAN's structures.", "fs": 66.5, "depth_Å": 1.59, "nearest_atom": "Si", "distance_Å": 1.64, "r²SCAN_force_eV_per_Å": 29.5, "the_projectile's_kinetic_energy_eV": 3.44, "potential_energy_eV": {"r²SCAN": 14.03, "r²SCAN+rVV10": 13.82, "PBEsol": 13.27, "RPBE": 14.83}, "the_methods'_spread": "1.56 eV, which is 6% of the impact's energy"}, "afterwards": {"about": "The slab was relaxed in r²SCAN to forces of 0.07 eV/Å, which can leave a few tenths of an eV of strain. The lasting energy is that of this slab, and of each atom or group that was taken out, relaxed and at rest, over the untouched slab's and the free projectile's. The other methods' are single points on r²SCAN's structures.", "lasting_energy_eV (negative is downhill)": {"r²SCAN": 0.02, "r²SCAN+rVV10": 0.04, "PBEsol": 0.05, "RPBE": 0.08}, "methods_on_its_sign": "too near zero to tell"}, "starting_structure": {"about": "36 atoms at and beneath the first contact, relaxed in r²SCAN. All places are in Cartesian Å, with x and y from the aim, and z from the host's top. The line of flight crosses x = y = 0 at z = 4.05.", "cell": [[-2.052, 12.692, 0.0], [-12.857, 0.0, 0.0], [0.0, 0.0, 24.4]], "r²SCAN_gap_on_these_k-points_eV": 5.75, "atoms": ["Cl 1.12 2.41 2.26", "Cl 4.09 0.10 2.26", "H 0.48 3.55 1.93", "O -3.20 2.34 0.84", "H 3.28 -1.14 0.75", "H -0.13 1.68 0.68", "H -2.22 2.18 0.57", "H -3.53 3.25 0.51", "H 3.92 -3.10 0.51", "H -3.76 1.61 0.34", "H -5.02 -0.05 0.17", "O 3.12 -1.78 0.00", "O -0.83 1.58 -0.01", "Cl -0.72 -2.38 -0.13", "O -4.51 0.61 -0.43", "O 0.89 2.94 -1.48", "Si 3.25 -1.15 -1.50", "O 4.54 -0.18 -1.50", "Si -0.47 2.06 -1.53", "O 1.91 -0.34 -1.92", "O -1.73 2.94 -2.02", "Si -4.41 0.19 -2.02", "Si -0.66 -2.96 -2.08", "O -3.46 -1.10 -2.21", "O 0.29 -4.25 -2.22", "O 3.40 -2.36 -2.57", "O -0.32 0.83 -2.58", "Si 1.79 3.68 -2.59", "Si -3.61 -2.66 -2.59", "O -2.14 -3.34 -2.62", "O 3.26 3.00 -2.62", "O -3.76 1.40 -2.84", "Si 0.70 -0.36 -3.00", "O -0.08 -1.77 -3.00", "Si -3.02 2.83 -3.00", "O 1.22 -0.14 -4.52"]}, "notes_on_the_results": {"doubts": ["The run reached its limit of steps at 549 fs, while an atom was still fast or loose or might rebound, so more might yet have happened."]}, "run_times": ["r²SCAN relaxation in VASP (128 atoms): 1,854 s on 32 vCPUs (Intel Xeon).", "single points of a free atom or molecule in VASP, in several spin states (r²SCAN) (1 atoms): 32 s on 16 vCPUs (AMD EPYC).", "a leg of a r²SCAN trajectory in VASP, 2 runs (129 atoms): 5,314 to 5,335 s each on 32 vCPUs (AMD EPYC, Intel Xeon).", "r²SCAN relaxation in VASP, after an impact, 2 runs (128 atoms): 1,761 to 2,199 s each on 32 vCPUs (AMD EPYC, Intel Xeon).", "single points in VASP (r²SCAN, r²SCAN+rVV10, PBEsol, RPBE), 3 runs (128 to 129 atoms): 222 to 298 s each on 32 vCPUs (AMD EPYC).", "single points of a free atom or molecule in VASP, in several spin states (r²SCAN, r²SCAN+rVV10, PBEsol, RPBE) (1 atoms): 54 s on 16 vCPUs (AMD EPYC).", "r²SCAN single point in VASP, with Bader's charges by critic2 (128 atoms): 126 s on 32 vCPUs (AMD EPYC)."]}